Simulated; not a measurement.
{"property": "nucleation of a metal on a surface: a small cluster, flat against heaped", "metal": "Pt", "atoms": 2, "substrate": "bare β-Si₃N₄(0001)", "series": ["Pt clusters on bare β-Si₃N₄(0001), by the number of atoms", "Clusters of 2 atoms on bare β-Si₃N₄(0001), by the metal", "Clusters of 2 Pt atoms, by the substrate"], "slab": "The slab was cut from the bulk crystal, with five atomic planes. Its lowest layers are held at the bulk's places, and their cut bonds are capped with H. Its top was annealed with the learned potential PET-MAD-S 1.6, and r²SCAN+rVV10 then chose among several forms. Its cell has 123 atoms. This is the cleaved face, whose threefold Si and twofold N atoms have states in the gap. The crystal's own narrow channels run straight through the slab, to its held back. So a structure in which the slab's atoms have moved far can count some of that gain as binding.", "method": "Plane-wave PAW DFT, with a dipole correction, a 2×2 k-mesh and 0.03 eV of Gaussian smearing, from which the energies are extrapolated to none. r²SCAN+rVV10 (cutoff 570 eV) chose the structures. PBEsol (510 eV) and rev-vdW-DF2 (510 eV) relaxed those again wherever they give a value, with no wider search. All are on r²SCAN+rVV10's lattice. HSE06+D3(BJ) (510 eV) gives single points on r²SCAN+rVV10's structures. In the DFT code each final energy had a search for lower electronic states with collinear spins, which doesn't try every magnetic order. There is no spin–orbit, zero-point or thermal term, and no vibrations were calculated. The free atom is in each method's lowest state, which needn't be the real atom's.", "search": "The learned potentials PET-MAD-S v1.6.0 and PET-OMat-S v1.0.0 (with D3) and a third one relaxed 350 random, grown and altered starts, and any that split or came within 4.3 Å of its periodic image was dropped. r²SCAN+rVV10 at 450 eV on a 1×1 k-mesh shifted off Γ began to relax 9 of their low structures, and went on with 3, of which 2 had the full settings. A potential also chose some of the relaxations' steps, but every structure here ends on DFT's own forces (at most 0.06 eV/Å, or 0.08 in the other relaxed methods).", "definitions": "A cluster is heaped if an atom sits on top of others, or stands over 1.2 Å above one and clearly further from the slab, so an upright one counts. Any other is called flat, and can be tilted, puckered or even three-dimensional. Either may be a saddle. One under which a bond of the slab has parted counts apart, as reacted. Reactions, alloying and defects weren't searched for. But for their difference, the energies are of the lower of flat and heaped, and a positive binding is a gain.", "known_errors": "This method missed our own marks against measurements. In r²SCAN+rVV10, dimers' binding on metals had a median error of 47% (0.09 eV; always guessing the measured median gives 34%), too strong in 6 of 14, with the right sign in 10 of 11 changes over 0.1 eV. Lone atoms' binding, nearly all on metals, had a median error of 26% (0.53 eV; always guessing the measured median gives 15%), too strong in 21 of 26, with the right sign in 48 of 62 changes over 0.1 eV. Whether the flat cluster of six is the lower gave the observed wetting in 50 of 59 pairs, and wrongly said 'wets' in 9 and 'does not wet' in 0, while guessing that metals alone are wetted gets 50. No nitride, silica or passivated face was among these. A search of twice the effort from another seed, on 25 random pairs of this sort, ended over 0.1 eV lower for 8 of 129 structures and as much higher for 1 (by at most 1.2 eV, or 11% of that one's binding against free atoms). It found 6 forms that the first hadn't, and missed 3. With a denser mesh (and a metal one layer thicker) or a wider sheet, the binding per atom of 12 clusters of four against free atoms moved by at most 0.09 eV (2%). Heaped less flat moved by at most 0.11 eV (10% of its mean size), but for one case whose new search missed the lowest heap, by 2.0 eV.", "doubts": ["Some of these results are doubtful; see the notes after them."], "energies_eV": {"heaped less flat, for the whole cluster (positive if flat is lower)": {"r²SCAN+rVV10": 3.75, "HSE06+D3(BJ)": 3.84}, "binding per atom, against lone adatoms": {"r²SCAN+rVV10": 0.22, "PBEsol": 0.09, "rev-vdW-DF2": 0.18, "HSE06+D3(BJ)": 0.2}, "binding of the last atom, against a lone adatom": {"r²SCAN+rVV10": 0.45, "PBEsol": 0.18, "rev-vdW-DF2": 0.37, "HSE06+D3(BJ)": 0.41}, "energy per atom over the bulk metal": {"r²SCAN+rVV10": 0.29, "PBEsol": 0.24, "rev-vdW-DF2": 0.19}, "binding per atom, against free atoms": {"r²SCAN+rVV10": 5.82, "PBEsol": 6.18, "rev-vdW-DF2": 5.72, "HSE06+D3(BJ)": 5.49}}, "agreement_on_the_sign": {"heaped less flat, for the whole cluster (positive if flat is lower)": "all 2 methods agree", "binding per atom, against lone adatoms": "all 4 methods agree"}, "changes_of_form": ["In PBEsol the heaped cluster became flat.", "In rev-vdW-DF2 the heaped cluster became flat."], "structures_in_r²SCAN+rVV10": {"surface_cell_ang": [[13.16, 0.0], [-6.58, 11.4]], "flat": {"shape": "a line", "raised_atoms": 0, "distances_between_neighbours_ang": [2.58], "each_atom's_nearest_in_the_slab_ang": ["N 1.97", "N 2.14, N 2.31, Si 2.40"], "heights_over_the_clean_slab's_highest_atom_but_H_ang": [1.11, 0.4], "largest_move_of_a_slab_atom_but_H_ang": 0.45, "bader_charge_e": -0.38, "atoms'_Hirshfeld_moments_muB": [0.0, 0.0], "moment_of_the_cell_muB": 0.0, "highest_filled_and_lowest_empty_level_on_the_mesh_from_the_vacuum_eV": [-5.61, -4.48], "binding_within_the_cluster_lifted_off_and_frozen_eV": 3.1, "binding_of_that_frozen_cluster_to_the_slab_eV": 8.53, "distance_to_its_periodic_image_ang": 10.8, "atoms_from_its_middle_ang": ["Pt -0.83 0.92 0.36", "Pt 0.83 -0.92 -0.36"], "nearest_slab_atoms_ang": ["N 0.21 1.84 -1.03", "N 2.72 -1.66 -1.03", "Si -1.96 -0.50 -1.03", "N -1.13 -1.97 -0.98", "Si 1.75 -3.00 -1.12", "Si 1.86 1.28 -0.98", "Si -0.71 1.78 -2.51", "N -1.69 0.35 -2.52", "N 0.78 -3.22 -2.51", "N 2.51 0.70 -2.49", "Si 3.25 -0.87 -2.46", "Si -0.93 -2.93 -2.40"]}, "heaped": {"shape": "a line", "raised_atoms": 1, "distances_between_neighbours_ang": [2.34], "each_atom's_nearest_in_the_slab_ang": ["Si 3.10, N 3.42", "N 2.03, Si 2.32"], "heights_over_the_clean_slab's_highest_atom_but_H_ang": [2.88, 1.2], "largest_move_of_a_slab_atom_but_H_ang": 0.34, "bader_charge_e": -0.22, "atoms'_Hirshfeld_moments_muB": [1.2, 0.6], "moment_of_the_cell_muB": 2.0, "highest_filled_and_lowest_empty_level_on_the_mesh_from_the_vacuum_eV": [-5.74, -5.34], "binding_within_the_cluster_lifted_off_and_frozen_eV": 3.68, "binding_of_that_frozen_cluster_to_the_slab_eV": 4.2, "distance_to_its_periodic_image_ang": 11.7, "atoms_from_its_middle_ang": ["Pt -0.21 0.78 0.84", "Pt 0.21 -0.78 -0.84"], "nearest_slab_atoms_ang": ["N 0.31 -2.21 -2.28", "Si -0.51 0.92 -2.25", "Si 0.82 -1.37 -3.74", "N 0.11 0.19 -3.75", "Si -0.52 -3.61 -2.51", "N -2.12 1.17 -2.28"]}}, "states_in_HSE06+D3(BJ)": {"flat": {"moment_of_the_cell_muB": 0.0, "highest_filled_and_lowest_empty_level_on_the_mesh_from_the_vacuum_eV": [-6.05, -4.09]}, "heaped": {"moment_of_the_cell_muB": 2.0, "highest_filled_and_lowest_empty_level_on_the_mesh_from_the_vacuum_eV": [-6.05, -4.61]}, "clean slab": {"band_edges_from_the_vacuum_on_a_3x3_mesh_through_Gamma_eV": [-6.75, -3.02]}, "D3's_part_of_heaped_less_flat_which_can_jump_with_coordination_eV": 0.34}, "lone_adatom": {"binding_against_the_free_atom_eV": {"r²SCAN+rVV10": 5.59, "PBEsol": 6.09, "rev-vdW-DF2": 5.53, "HSE06+D3(BJ)": 5.28}, "in_r²SCAN+rVV10": {"each_atom's_nearest_in_the_slab_ang": ["N 2.14, N 2.30, Si 2.40, Si 2.41, N 2.41"], "heights_over_the_clean_slab's_highest_atom_but_H_ang": [0.17], "largest_move_of_a_slab_atom_but_H_ang": 0.35, "bader_charge_e": -0.15, "atoms'_Hirshfeld_moments_muB": [0.0], "moment_of_the_cell_muB": 0.0, "highest_filled_and_lowest_empty_level_on_the_mesh_from_the_vacuum_eV": [-6.03, -4.01]}}, "free_atom's_unpaired_electrons": {"r²SCAN+rVV10": 2.0, "PBEsol": 2.0, "rev-vdW-DF2": 2.0, "HSE06+D3(BJ)": 2.0}, "bulk_metal_cohesive_energy_eV": {"r²SCAN+rVV10": 6.11, "PBEsol": 6.41, "rev-vdW-DF2": 5.9}, "clean_slab_in_r²SCAN+rVV10": {"band_edges_from_the_vacuum_on_a_3x3_mesh_through_Gamma_eV": [-6.19, -3.34]}, "notes_on_the_results": {"doubts": ["The program questioned the state or energy of the free atom in PBEsol (fractionally_occupied_shell) and the free atom in rev-vdW-DF2 (fractionally_occupied_shell)."]}, "run_times": ["relaxations with a learned potential, and not DFT, 5 runs (124 to 125 atoms): 1 to 15 s each on one shared H100.", "search for a cluster's structures on the learned potential PET-MAD-S v1.6.0, 2 runs (124 to 125 atoms): 451 to 776 s each on 8 vCPUs (AMD EPYC).", "search for a cluster's structures on the learned potential PET-OMat-S v1.0.0, 2 runs (124 to 125 atoms): 419 to 422 s each on 8 vCPUs (AMD EPYC, Intel Xeon).", "r²SCAN+rVV10 points of a first look at a cluster, in the DFT code, 8 runs (124 to 125 atoms): 134 to 356 s each on 8 vCPUs (AMD EPYC, AMD EPYC 9755, Intel Xeon).", "r²SCAN+rVV10 points of a first look at a cluster (first steps chosen on PET-MAD-S v1.6.0, corrected to them), in the DFT code, 4 runs (124 to 125 atoms): 131 to 271 s each on 8 vCPUs (AMD EPYC, Intel Xeon).", "r²SCAN+rVV10 points of a first look at a cluster (first steps chosen on PET-OMat-S v1.0.0, corrected to them), in the DFT code, 5 runs (124 to 125 atoms): 97 to 337 s each on 8 vCPUs (AMD EPYC, Intel Xeon).", "r²SCAN+rVV10 points that relax a cluster (first steps chosen on PET-OMat-S v1.0.0, corrected to them), in the DFT code, 2 runs (125 atoms): 47 to 115 s each on 8 vCPUs (Intel Xeon).", "r²SCAN+rVV10 points that relax a cluster, in the DFT code (125 atoms): 71 s on 8 vCPUs (AMD EPYC).", "r²SCAN+rVV10 points that relax a cluster, with the search for lower states (first steps chosen on PET-OMat-S v1.0.0, corrected to them), in the DFT code (125 atoms): 593 s on 16 vCPUs (Intel Xeon 6975P-C).", "r²SCAN+rVV10 points that relax a cluster, with the search for lower states, in the DFT code (125 atoms): 1,350 s on 16 vCPUs (AMD EPYC 9755).", "PBEsol points that relax a cluster, with the search for lower states (first steps chosen on PET-OMat-S v1.0.0, corrected to them), in the DFT code (125 atoms): 146 s on 16 vCPUs (AMD EPYC).", "rev-vdW-DF2 points that relax a cluster, with the search for lower states (first steps chosen on PET-OMat-S v1.0.0, corrected to them), in the DFT code (125 atoms): 131 s on 16 vCPUs (AMD EPYC).", "HSE06+D3(BJ) single point of a cluster on its slab, with the search for lower states, in the DFT code, 3 runs (124 to 125 atoms): 1,513 to 3,229 s each on 32 vCPUs (AMD EPYC 9755, Intel Xeon).", "r²SCAN+rVV10 single points of a cluster lifted off its slab, with the search for lower states, in the DFT code, 2 runs (2 atoms): 151 to 195 s each on 8 vCPUs (AMD EPYC 9755).", "PBEsol points that relax a cluster, with the search for lower states, in the DFT code, 2 runs (125 atoms): 491 to 1,659 s each on 16 vCPUs (AMD EPYC 9755, Intel Xeon).", "rev-vdW-DF2 points that relax a cluster, with the search for lower states, in the DFT code, 2 runs (125 atoms): 533 to 604 s each on 16 vCPUs (AMD EPYC, Intel Xeon).", "r²SCAN+rVV10 relaxation of a clean slab (123 atoms): 102 s on 16 vCPUs (AMD EPYC).", "test of whether clusters break a slab's bonds, on the learned potential PET-MAD-S v1.6.0 (127 atoms): 334 s on 4 vCPUs (AMD EPYC).", "test of whether clusters break a slab's bonds, on the learned potential PET-OMat-S v1.0.0 (127 atoms): 173 s on 4 vCPUs (AMD EPYC).", "drawing of a cluster's random starts, 14 runs (124 to 129 atoms): 2 to 4 s each on 4 vCPUs (AMD EPYC, Intel Xeon).", "r²SCAN+rVV10 points that relax a cluster (first steps chosen on PET-MAD-S v1.6.0, corrected to them), in the DFT code (124 atoms): 71 s on 8 vCPUs (AMD EPYC).", "r²SCAN+rVV10 points that relax a cluster, with the search for lower states (first steps chosen on PET-MAD-S v1.6.0, corrected to them), in the DFT code (124 atoms): 551 s on 16 vCPUs (Intel Xeon).", "PBEsol relaxation of a clean slab, 2 runs (123 atoms): 16 to 69 s each on 16 vCPUs (AMD EPYC).", "PBEsol points that relax a cluster, with the search for lower states (first steps chosen on PET-MAD-S v1.6.0, corrected to them), in the DFT code (124 atoms): 130 s on 16 vCPUs (Intel Xeon).", "rev-vdW-DF2 relaxation of a clean slab, 2 runs (123 atoms): 26 to 96 s each on 16 vCPUs (AMD EPYC).", "rev-vdW-DF2 points that relax a cluster, with the search for lower states (first steps chosen on PET-MAD-S v1.6.0, corrected to them), in the DFT code (124 atoms): 141 s on 16 vCPUs (AMD EPYC).", "r²SCAN+rVV10 single point of a clean slab, with the search for lower states, in the DFT code (123 atoms): 163 s on 16 vCPUs (AMD EPYC).", "r²SCAN+rVV10 states of a free atom in the DFT code (1 atoms): 323 s on 8 vCPUs (AMD EPYC).", "r²SCAN+rVV10 relaxation of a bulk metal in the DFT code (1 atoms): 10 s on 8 vCPUs (AMD EPYC).", "r²SCAN+rVV10 single point of a clean slab, for its band edges, in the DFT code (123 atoms): 8 s on one H200.", "PBEsol single point of a clean slab, with the search for lower states, in the DFT code (123 atoms): 71 s on 16 vCPUs (AMD EPYC).", "PBEsol states of a free atom in the DFT code (1 atoms): 22 s on 8 vCPUs (AMD EPYC).", "PBEsol relaxation of a bulk metal in the DFT code (1 atoms): 7 s on 8 vCPUs (AMD EPYC).", "rev-vdW-DF2 single point of a clean slab, with the search for lower states, in the DFT code (123 atoms): 98 s on 16 vCPUs (AMD EPYC).", "rev-vdW-DF2 states of a free atom in the DFT code (1 atoms): 52 s on 8 vCPUs (AMD EPYC).", "rev-vdW-DF2 relaxation of a bulk metal in the DFT code (1 atoms): 14 s on 8 vCPUs (AMD EPYC).", "HSE06+D3(BJ) single point of a clean slab, with the search for lower states, in the DFT code (123 atoms): 38 s on one H100.", "HSE06+D3(BJ) states of a free atom in the DFT code (1 atoms): 70 s on 8 vCPUs (AMD EPYC).", "HSE06+D3(BJ) single point of a clean slab, for its band edges, in the DFT code (123 atoms): 11 s on one H100."]}